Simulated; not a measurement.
{"film": "amorphous In–Zn oxide (In:Zn = 1:2)", "defect": "an added N₂ molecule", "series": "N₂ molecules in amorphous In–Zn oxide (In:Zn = 1:2), from site to site", "method": "Plane-wave PAW DFT in our DFT code, at the one k-point (¼, ¼, ¼) and at the film's own fixed lattice. r²SCAN found the structures, with the middle of a smooth cutoff at 330 eV in the searches and then at 540 eV. HSE06, DD-PBE0 and HISS are single points at those structures, at 510 eV. DD-PBE0 has 1/ε∞ = 0.249 of exact exchange, by the film's calculated ε∞, and HISS is a double range-separated hybrid. An even number of electrons was relaxed without spin, and then tested for a lower magnetic state in r²SCAN, but not in the hybrids. \"HSE06, relaxed\" is no single point, but has each structure converged again in HSE06. At each charge DFT relaxed starting structures about the site. Where a first round of those gave a form of the wanted sort, with an even number of electrons, a learned potential proposed more. The lowest form of that sort was taken, which needn't be the lowest in the cell. Where hops were searched, it then settled, step by step, into any lower minimum that it reaches with its charge kept, either over less than 0.2 eV or, if that minimum is no hop away, by a way no higher than its lowest hop. The film wasn't annealed about it. Only whole, neutral N₂ was searched. The first starts lay within about 3.5 Å of the chosen O, and were followed wherever they relaxed to. No dispersion correction was added, which would lower a molecule's energy in the film. Its turning and rattling are treated as harmonic vibrations, which is crude in a wide void. A formation energy counts from the free molecule at rest. The edges are from a 2×2×2 mesh through Γ. Electrons that spread over more than a quarter of the atoms are the band's, and give no value. Atoms' charges and spins, lengths and harmonic wavenumbers are r²SCAN's, the last with all but the defect's own atoms held. A free energy adds the ideal gases, those atoms' modes and an O₂'s spin states, less the chosen O's three modes for each O of the film that those atoms include or replace, and no other change in the film's vibrations or edges. To see whether the glass itself had relaxed, each of r²SCAN's forms was undone and relaxed, which can miss a gain. A form one hop away wasn't, and may include one. It's the end of a hop that was recorded, and others may end lower. In, Ga and Zn count as bonded to O, F or N within 2.65, 2.35 and 2.5 Å, and to Cl within 0.35 more. Two anions are bonded within 2.1 Å, or 2.3 with Cl. A metal's count of O leaves out an added O₂. Its bond to O is broken or made if it passes that length by 0.15 Å on both sides. Coordinates are in Å from the middle of the defect's anions, or from the O that has most of a lone hole, as are a form's distances to the chosen site and to other forms. The film's change leaves out any atom that is added or taken out, with its bonds.", "film's_making": "The film is modelled by 7 cubic, periodic and stoichiometric cells of 156 atoms, with no surface and no hydrogen of their own. A learned potential cooled each from a melt, at 10 K/ps from 1,900 to 700 K, at no pressure. 1 more of this film's cells was dropped for beginning to crystallise. r²SCAN relaxed the cells to zero pressure, though a cube keeps a shear stress of about 1 GPa, and aged them: it put a vacancy (neutral, and +2) or a proton at each O, or a hydride beside each metal atom, relaxed, undid that and relaxed again, and kept any form that was over 0.04 eV lower with no O–O or metal–metal bond. A wider search can still find lower ones. A sputtered or ALD film isn't made so, and its structure may differ.", "known_errors": "At 30 sites of ten such defects in three compositions, r²SCAN's search was repeated with up to twice the starts and other random shakes. Of their 55 forms, 51 kept their energy within 0.05 eV. The other four differed by 0.3 to 0.5 eV (20 to 35% of r²SCAN's mean gap), two each way, so a search can miss a lower form. In cells four times as large, relaxed again in r²SCAN at the lower cutoff and with no new search, 55 formation energies moved by 0.13 eV, and 39 levels by 0.12 (root mean squares; both about 9% of that gap). Those of charged added O, of two holes and of two trapped electrons moved by up to 0.5. At the same structures, 16 r²SCAN levels differed in VASP by 0.04 eV, and 47 formation energies by 0.08 (root mean squares; 3 and 6% of that gap).", "lab_check": "No energy or level of this defect in an amorphous film was compared with a measurement, so those and their trends with composition are unchecked.", "cell": {"atoms": "In24 Zn48 O84", "side_Å": 12.53, "film's_density_g/cm³": 6.17}, "site": "cell 2, site 121, an O that was chosen beside its cell's widest void", "cell's_gap_eV": {"r²SCAN": 0.82, "HSE06": 1.93, "DD-PBE0": 2.61, "HISS": 2.83, "HSE06, relaxed": 2.02}, "charges": [{"charge": "0", "starting_structures": "27", "it_is": "an N₂ molecule", "bonds": ["N–N at 1.097 Å"], "its_anions": [{"atom": "N", "its_metals_(and_how_many_O_each_has)": "none", "Bader_charge_e": -0.03}, {"atom": "N", "its_metals_(and_how_many_O_each_has)": "Zn at 2.39 Å (4 O)", "Bader_charge_e": -0.11}], "from_the_chosen_site_Å": 4.65, "film's_change": {"furthest_move": "O by 1.91 Å", "move_over_0.5_Å": "7 O, 8 Zn and 3 In", "bonds_broken": "3 In–O and 10 Zn–O", "bonds_made": "3 In–O and 8 Zn–O"}, "atoms_within_3.5_Å_xyz": "N 0.54 -0.01 -0.11; N -0.54 0.01 0.11; Zn -1.44 -0.12 -2.22; Zn -1.48 0.16 2.31; O 0.96 -2.58 0.19; O 0.30 -0.22 2.92; O -1.82 1.68 -1.71; O 0.27 -0.95 -2.90; O 1.51 1.80 -2.00; Zn -1.61 2.65 0.00; O 2.73 0.71 1.32; O 0.30 3.02 0.76; In 2.21 2.22 -0.11; Zn 0.90 -2.50 -1.79; O -2.45 1.60 1.47; O -1.80 -1.88 1.99; In 0.33 -2.34 2.33; O -2.82 -1.18 -1.32; In 2.98 -1.44 0.67; Zn -0.18 2.55 -2.34; O 3.06 -0.91 -1.40", "its_own_atoms'_wavenumbers_cm⁻¹": [2340, 226, 218, 197, 177, 144], "formation_energy_eV": {"r²SCAN": 1.23, "HSE06": 1.74, "DD-PBE0": 1.72, "HISS": 1.57, "HSE06, relaxed": 1.73}, "to_add_for_a_free_energy_eV": {"against": "1 bar of N₂"}}], "notes": ["At charge 0, the film doesn't go back once the defect is undone, but in r²SCAN stays 0.38 eV over where it began."], "note_on_the_runs": "A run of rough relaxations has up to four, with the time of all and the steps of the longest.", "run_times": ["rough r²SCAN relaxations of a search, in our DFT code, 8 runs (156 to 158 atoms): 84 to 1,065 s each on 4 vCPUs (AMD EPYC, Intel Xeon).", "relaxations with a learned potential, and not DFT (158 atoms): 7 s on one shared H100.", "r²SCAN relaxation and single point, in our DFT code, 3 runs (156 to 158 atoms): 129 to 222 s each on 8 vCPUs (AMD EPYC, Intel Xeon).", "single points in HSE06, DD-PBE0, HISS, with the search for lower states, in our DFT code, 2 runs (156 to 158 atoms): 39 to 40 s each on one H100.", "HSE06 relaxation and single point, in our DFT code, 2 runs (156 to 158 atoms): 25 to 29 s each on one H100.", "r²SCAN force constants by finite differences, in our DFT code, 2 runs (156 to 158 atoms): 138 to 400 s each on 8 vCPUs (AMD EPYC).", "the molecule N₂ in each method, with its modes, in our DFT code (2 atoms): 270 s on 8 vCPUs (AMD EPYC).", "rough r²SCAN relaxations of a search, in our DFT code (156 atoms): 37 s on 8 vCPUs (AMD EPYC).", "single points in r²SCAN, HSE06, DD-PBE0, HISS, with the search for lower states, in our DFT code (156 atoms): 104 s on one H100.", "single points in HSE06, with the search for lower states, in our DFT code (156 atoms): 34 s on one H100."]}